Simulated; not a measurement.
{"formula": "Ba3PtAl10O20", "space_group": "C2/m", "property": "orbital make-up of the electronic states", "method": {"name": "r²SCAN, with Löwdin's projections of the states", "program": "our DFT code", "known_error": "In our tests on 61 crystals, our DFT code and VASP agreed within 0.05 eV on a centre and 1 point on a share nine times in ten, but another choice of orbitals often changes a share by 10 to 60% of itself, and typically moves a centre by 0.1 eV, or by 0.3 for an early metal's d and 0.7 for a metal's p."}, "notes": ["Our DFT code projects the states on free atoms' orbitals, made orthogonal by Löwdin's method, and our own script averages over energy, so counts and shares are approximate.", "A shell's centre is the mean energy of the middle 80% of its filled states, over all its element's atoms, and its marks are the means around their 10% and 90% points. Its count includes its share of the bonds, so a formally empty shell has one too.", "What a shell has below the lowest energy that is counted, as in the 2s bands of N, O and F, is left out, so its count can be short.", "Energies are from the valence-band top, and states are counted down to −12 eV, or −17 for Ba 5p. A shell may have gaps between its marks, so its centre is a mean and needn't be a level. Weight in a distant band can pull a mark far out, and the centre too.", "The shares of the highest filled and the lowest empty state are means over any states that are degenerate with them. Those within 0.3 eV can differ, since a flatter band nearby can outweigh that state.", "The rest of the states lies in shells that aren't named, such as most elements' outer s, or in no orbital, as between the atoms. Most metals' empty p shells aren't projected on, so their neighbours' counts and shares take in part of that weight.", "The empty d shell of Ba is projected on for the shares, and not for the counts.", "The d shell of Ba is wide enough to take in part of the neighbours' states, so its weight in the filled states can be too high.", "These states are calculated without spin–orbit coupling, which would split Ba 5p and Pt 5d.", "The remaining notes are on the crystal's structure and ground state.", "In our tests on compounds of Rh, Ir, Pd, Pt or Au with oxygen or a halogen, the gap in r²SCAN was typically 30 to 50% narrower than HSE06's, which may itself be too wide."], "structure": {"cell": {"a": 15.602, "b": 11.342, "c": 5.053, "beta": 108.05}, "sites": [["Ba", "2a", 0, 0, 0], ["Ba", "4i", 0.2771, 0, 0.2565], ["Pt", "2b", 0, 0.5, 0], ["Al", "4h", 0, 0.3642, 0.5], ["Al", "8j", 0.1358, 0.2862, 0.1639], ["Al", "8j", 0.1471, 0.1399, 0.6602], ["O", "4i", 0.1068, 0, 0.5323], ["O", "4i", 0.4361, 0, 0.5933], ["O", "8j", 0.0702, 0.3741, 0.8804], ["O", "8j", 0.0856, 0.2549, 0.4328], ["O", "8j", 0.1382, 0.1515, 0.9976], ["O", "8j", 0.2385, 0.3562, 0.3082]], "relaxed_in": "r²SCAN", "starting_structure": "a guess, made by putting other elements into another crystal's structure, and relaxing or resizing it with learned potentials"}, "values": {"filled_shells": {"Ba 5p": {"electrons_per_atom": 5.9, "centre_eV": -11.14, "lower_mark_eV": -11.3, "upper_mark_eV": -10.0}, "Pt 5d": {"electrons_per_atom": 7.7, "centre_eV": -3.58, "lower_mark_eV": -6.9, "upper_mark_eV": -0.4}, "Al 3p": {"electrons_per_atom": 0.7, "centre_eV": -4.37, "lower_mark_eV": -6.7, "upper_mark_eV": -2.4}, "O 2p": {"electrons_per_atom": 5.2, "centre_eV": -3.32, "lower_mark_eV": -6.0, "upper_mark_eV": -1.5}}, "shares_within_0.3_eV_of_the_valence_band_top_percent": {"O 2p": 60, "Pt 5d": 34, "Ba 5d": 2, "Al 3p": 1, "the rest": 3}, "shares_within_0.3_eV_of_the_conduction_band_bottom_percent": {"Pt 5d": 46, "O 2p": 40, "Al 3p": 3, "Ba 5d": 2, "the rest": 9}, "shares_of_the_highest_filled_state_percent": {"O 2p": 61, "Pt 5d": 34, "Ba 5d": 2, "Al 3p": 1, "the rest": 3}, "shares_of_the_lowest_empty_state_percent": {"Pt 5d": 47, "O 2p": 39, "Al 3p": 3, "Ba 5d": 2, "the rest": 9}}, "ground_state": {"method": "r²SCAN", "program": "our DFT code", "energy_above_hull_meV_per_atom": 0, "magnetic_order": "none"}, "notes_on_the_results": {"notes": ["The highest energy at which Ba 5p holds most of the states is −10.97 eV, and the next band begins 3.20 eV above that."]}, "run_times": {"this_property": ["Our DFT code, r²SCAN single point with density of states, 2 runs (34 atoms, 45 k-points, 432-point k-mesh for the density of states): 54 to 65 s each on 16 vCPUs (AMD EPYC).", "Of these, the runs added for the analysis of the shells (methods run: r²SCAN) used 17 vCPU-minutes.", "Of these, the runs added for the analysis of the band edges (methods run: r²SCAN) used 14 vCPU-minutes.", "A calculation may also rest on runs that weren't added for it."]}}